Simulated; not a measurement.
{"formula": "Rh3PtSn4", "space_group": "Pm", "property": "plasma frequency and Fermi velocity", "method": {"name": "r²SCAN", "program": "The DFT code and BoltzTraP2 26.3.1", "known_error": "In our tests on 28 metals, its plasma frequencies missed the measured ones by 13% in the median and were mostly too high, most of all in the magnets Fe and FeSn, at 1.7 and 2.6 times the measured."}, "notes": ["BoltzTraP2 interpolated the bands from 969 irreducible k-points. The sums over the Fermi surface are at 300 K, without spin–orbit coupling. The plasma frequency is Drude's, unscreened. All electrons are taken to have one mean free path λ, which isn't calculated. Correlations that make electrons heavier are left out."], "values": {"plasma_frequency_eV": 5.08, "rms_fermi_velocity_1e5_m_per_s": 7.28, "resistivity_times_mean_free_path_1e-16_ohm_m2": 14.5, "lowest_plasma_frequency_eV": 3.27, "highest_plasma_frequency_eV": 6.11, "resistivity_times_mean_free_path_along_best_axis_1e-16_ohm_m2": 10.0, "resistivity_times_mean_free_path_along_worst_axis_1e-16_ohm_m2": 33.6}, "structure": {"cell": {"a": 5.746, "b": 3.975, "c": 6.667, "beta": 90.17}, "sites": [["Rh", "1a", 0, 0, 0], ["Rh", "1a", 0.4993, 0, 0.0609], ["Rh", "1b", 0.0119, 0.5, 0.5654], ["Pt", "1b", 0.515, 0.5, 0.5042], ["Sn", "1a", 0.2921, 0, 0.6985], ["Sn", "1a", 0.8029, 0, 0.3651], ["Sn", "1b", 0.2167, 0.5, 0.1909], ["Sn", "1b", 0.7205, 0.5, 0.8786]], "relaxed_in": "r²SCAN", "starting_structure": "a guess, made by putting other elements into another crystal's structure, and relaxing or resizing it with learned potentials"}, "ground_state": {"method": "r²SCAN", "program": "dft", "energy_above_hull_meV_per_atom": 0, "magnetic_order": "none"}, "notes_on_the_results": {"notes": ["The plasma frequency is 6.11 eV along b, 5.42 along c and 3.27 along a, with a root mean square of 5.08. On their own k-mesh, these sums have 0.35 states per eV and atom at the Fermi level.", "The resistivity times λ is 10.0 × 10⁻¹⁶ Ω m² along b, 12.8 along c and 33.6 along a, with a harmonic mean of 14.5."]}, "run_times": {"this_property": ["r²SCAN single point with band energies, 5 runs (8 atoms, 280 k-points): from 13 s (bands at 140 k-points) to 32 s (bands at 969 k-points) on 16 vCPUs (AMD EPYC), summing to 1.9 min.", "BoltzTraP2, band interpolation and Boltzmann transport, 3 runs (8 atoms, 5 bands): from 6 s (371 irreducible k-points) to 10 s (969 irreducible k-points) on 4 vCPUs (AMD EPYC), summing to 23 s.", "Together these used 32 vCPU-minutes."]}}